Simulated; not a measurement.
{"formula": "CsCmO2", "space_group": "P6_3/mmc", "property": "orbital make-up of the electronic states", "method": {"name": "r²SCAN, with Löwdin's projections of the states", "program": "our DFT code", "known_error": "In our tests on 61 crystals, our DFT code and VASP agreed within 0.05 eV on a centre and 1 point on a share nine times in ten, but another choice of orbitals often changes a share by 10 to 60% of itself, and typically moves a centre by 0.1 eV, or by 0.3 for an early metal's d and 0.7 for a metal's p."}, "notes": ["Our DFT code projects the states on free atoms' orbitals, made orthogonal by Löwdin's method, and our own script averages over energy, so counts and shares are approximate.", "A shell's centre is the mean energy of the middle 80% of its filled states, over all its element's atoms, and its marks are the means around their 10% and 90% points. Its count includes its share of the bonds, so a formally empty shell has one too.", "What a shell has below the lowest energy that is counted, as in the 2s bands of N, O and F, is left out, so its count can be short.", "Energies are from the valence-band top, and states are counted down to −12 eV, or −17 for Cs 5p. A shell may have gaps between its marks, so its centre is a mean and needn't be a level. Weight in a distant band can pull a mark far out, and the centre too.", "In reality the 5f states of Cm are much changed by spin–orbit coupling and by correlation, which are left out, so their figures are only a rough guide.", "The shares of the highest filled and the lowest empty state are means over any states that are degenerate with them. Those within 0.3 eV can differ, since a flatter band nearby can outweigh that state.", "The empty d shell of Cs isn't projected on, so the other atoms' shares take in part of that weight.", "The d shell of Cm is wide enough to take in part of the neighbours' states, so its weight in the filled states can be too high.", "These states are calculated without spin–orbit coupling, which would split Cs 5p.", "The remaining notes are on the crystal's structure and ground state.", "Nearly all the compounds of Cm from which the hull is built are copies of like elements' compounds, so a missing competing phase is likelier than usual.", "A non-collinear magnetic order, of which none was calculated, may be lower.", "The gap in r²SCAN is typically 20 to 30% too narrow, by our tests.", "With spin–orbit coupling a gap in r²SCAN is usually too narrow, so it needn't be nearer the real one than the gap without.", "r²SCAN can choose the wrong magnetic order, or give one to a crystal that really has none."], "caution": "Some of these results are doubtful; see the notes after them.", "structure": {"cell": {"a": 3.646, "c": 13.744}, "sites": [["Cs", "2c", "1/3", "2/3", 0.25], ["Cm", "2a", 0, 0, 0], ["O", "4f", "1/3", "2/3", 0.5849]], "relaxed_in": "r²SCAN", "starting_structure": "a guess, made by putting other elements into another crystal's structure, with its cell estimated from like compounds, by learned potentials and a fit to DFT's volumes"}, "values": {"filled_shells": {"Cs 5p": {"electrons_per_atom": 5.9, "centre_eV": -9.0, "lower_mark_eV": -10.2, "upper_mark_eV": -8.1}, "Cm 6d": {"electrons_per_atom": 1.2, "centre_eV": -2.81, "lower_mark_eV": -4.7, "upper_mark_eV": -1.7}, "Cm 5f": {"electrons_per_atom": 7.1, "centre_eV": -1.23, "lower_mark_eV": -2.5, "upper_mark_eV": -0.4}, "O 2p": {"electrons_per_atom": 5.0, "centre_eV": -2.39, "lower_mark_eV": -3.4, "upper_mark_eV": -0.9}}, "shares_within_0.3_eV_of_the_valence_band_top_percent": {"Cm 5f": 56, "O 2p": 40, "Cm 6d": 1, "the rest": 3}, "shares_within_0.3_eV_of_the_conduction_band_bottom_percent": {"Cm 6d": 33, "O 2p": 2, "Cm 5f": 1, "the rest": 64}, "shares_of_the_highest_filled_state_percent": {"Cm 5f": 54, "O 2p": 42, "the rest": 4}, "shares_of_the_lowest_empty_state_percent": {"Cm 6d": 35, "O 2p": 1, "the rest": 64}}, "ground_state": {"method": "r²SCAN", "program": "our DFT code", "energy_above_hull_meV_per_atom": 0, "magnetic_order": "antiferromagnetic"}, "notes_on_the_results": {"notes": ["The highest energy at which Cs 5p holds most of the states is −7.87 eV, and the next band begins 3.90 eV above that.", "The rest of the states lies in shells that aren't named, such as most elements' outer s, or in no orbital, as between the atoms. At the conduction-band bottom it is so large that the named shells are a poor description. Most metals' empty p shells aren't projected on, so their neighbours' counts and shares take in part of that weight."]}, "run_times": {"this_property": ["Our DFT code, r²SCAN single point with density of states (16 atoms, 84 k-points, 540-point k-mesh for the density of states, spin-polarised): 66 s on 16 vCPUs (Intel Xeon)."]}}